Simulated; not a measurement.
{"reaction": "Mo(N(CH3)2)4 + AlH3 → MoH(N(CH3)2)3 + AlH2(N(CH3)2)", "what": "Exchange of ligands in the gas: N(CH3)2 on Mo changes places with H on the Al of AlH3.", "about": "One reaction of two uncharged molecules in the gas. The first is a precursor for atomic layer or chemical vapour deposition, a fragment of one or the product of its earlier exchanges, and the other a co-reactant, etchant, by-product or radical that it may meet. Such reactions run where doses overlap, and are only analogues of those on a surface. The reaction was listed by rule, so the same pair may react faster in another way, and its molecules may never have been made. Each is taken as a monomer, though some, such as BH3 and many of Al's, dimerise. Formulas show which atoms are joined, and no multiple bonds.", "method": {"program": "PySCF 2.15.1, in Gaussian basis sets with density fitting. Elements beyond Kr have scalar-relativistic core potentials, and lighter ones no relativity.", "search": "The learned potential OrbMol-v2 searched each molecule's shapes, conformers and spins. It sought the path from random guesses with the bonds half made, and by drawing the free molecules together, and followed each saddle down on both sides. Isomers of one complex are taken to interconvert freely.", "structures": "The lowest few forms of each molecule and the lowest path's saddles were relaxed in ωB97X-D3(BJ), in def2-TZVP with def2-SVP on C and H. So were that path's intermediates, and the reactants' complex and the deepest one where the potential binds them by over 34 kJ/mol, in one whole spin. That functional also gave the harmonic vibrations (by finite differences), the dipoles, the Mayer bond orders and the Hirshfeld charges, whose free atoms are spherical, spin-restricted Hartree–Fock ones. A structure that is marked as repeated is ωB97X-V's instead, as are its vibrations.", "energies": "Single points on those structures in def2-TZVPD, with no counterpoise correction. ωB97M-V is the main method, and each molecule has the spin that is lowest in it. Open shells are unrestricted, and so is a singlet saddle, pair's complex or molecule with a partly filled d shell, where ωB97X-D3(BJ) finds that lower. Those states were tested for stability only in that functional, from which the others start. The d⁰ molecules of Cr, Ru and Os were tested too, unless a doubt says otherwise, but are taken as open shells only where all four functionals prefer that by 8 kJ/mol or more, since exact exchange favours it. Other singlet molecules are restricted and untested. r²SCAN has no exact exchange, and usually puts barriers too low. Spin–orbit coupling is left out, but for the levels of free O, OH and halogen atoms, which are from separate first-order PBE0 runs in our DFT code.", "thermal_terms": "Ideal gases at 1 bar, of rigid rotors with unscaled harmonic vibrations, each in one conformer. The entropy of modes under about 100 cm⁻¹ is damped by Grimme's formula. All the methods share these terms.", "rates": "Transition-state theory from the free reactants over each saddle, with Eckart's tunnelling. That is in series with their meeting, as hard spheres 5 Å across, and with the products' parting, by detailed balance with such a meeting (or for a single product, with its falling apart at kT/h). They're forward rates, in the limit of high pressure, with any complex in a steady state. An error of 10 kJ/mol changes one eightfold at 300 °C. The shared entropies' error can be tenfold too, and isn't in the spread."}, "known_errors": ["Against measurements on small molecules, ωB97M-V missed three of our five marks. Its reaction enthalpies are off by 7 kJ/mol on average (8%) in 27 cases with no transition metal, which passed, and by 20 (24%) in 14 with one, which missed. Its 16 rates of abstraction are off threefold on average, which passed. Its 12 other rates are off twentyfold, and their changes between like cases by 106%, which missed. The worst are its only two of transition metals: Ti(NMe2)4 with NH3 is ten million times too slow, for no known reason, and Fe(CO)4 with H2, which changes spin, 20,000 times too fast. Its 20 activation energies are off by 7 kJ/mol (42%), which missed. In that order CCSD(T), which lacks that Ti case, is off by 6%, 16%, elevenfold, eightfold and 21%. Four more cases have no calculated rate. Nearly all the rates are of silanes and germanes, and none is of Mo, W, Ru, Rh or Ir, nor of an exchange between centres, a silylation, an addition to an oxo or a transfer of O.", "In 47 random cases with a rate, most of them small, a separate search from other random starts gave one over ten times higher in 1 (2%), by 300,000 times, and over ten times lower in 2.", "DFT refines only the potential's lowest saddle for a stage, unless that fails. "], "molecules": {"Mo(N(CH3)2)4": {"spin": "singlet", "reacting_bonds": ["Mo–N 1.93 Å, order 0.96"], "charges_e": ["Mo +0.64"], "dipole_D": 0.0, "symmetry_number": 4}, "AlH3": {"spin": "singlet", "reacting_bonds": ["Al–H 1.59 Å, order 0.95"], "charges_e": ["Al +0.49"], "dipole_D": 0.0, "symmetry_number": 6}, "MoH(N(CH3)2)3": {"spin": "triplet", "other_spins_over_it_kJ_mol": {"singlet": {"ωB97M-V": 5.2, "PW6B95-D3(BJ)": 2.6, "PBE0-D3(BJ)": 12.9, "r²SCAN-D4": 16.4}}, "reacting_bonds": ["Mo–H 1.69 Å, order 0.92"], "charges_e": ["Mo +0.62"], "dipole_D": 2.11, "symmetry_number": 3}, "AlH2(N(CH3)2)": {"spin": "singlet", "reacting_bonds": ["Al–N 1.77 Å, order 1.20"], "charges_e": ["Al +0.49"], "dipole_D": 1.06, "symmetry_number": 2}}, "reaction_enthalpy_at_298_K_kJ_mol": {"ωB97M-V": -20.1, "PW6B95-D3(BJ)": -14.5, "PBE0-D3(BJ)": -22.3, "r²SCAN-D4": -29.6, "range": "15.1 kJ/mol, 70% of their mean size", "signs": "agree"}, "of_which_zero_point_kJ_mol": 2.1, "reaction_entropy_at_298_K_J_mol_K": 57.0, "ωB97M-V_reaction_free_energy_at_1_bar_kJ_mol": {"100 °C": -41.7, "200 °C": -48.0, "300 °C": -54.3, "400 °C": -60.7}, "paths": [{"whole_spin": "singlet", "tries": 124, "path": "The lowest found. A lower one may exist.", "stages": [{"saddle_between": "the reactants' complex and an intermediate with both the old and the new bonds, by descents in DFT", "imaginary_mode_cm-1": "102i", "enthalpy_over_the_free_reactants_at_298_K_kJ_mol": {"ωB97M-V": -16.5, "PW6B95-D3(BJ)": -20.6, "PBE0-D3(BJ)": -17.8, "r²SCAN-D4": -15.4, "range": "5.2 kJ/mol, 30% of their mean size", "signs": "agree"}, "of_which_zero_point_kJ_mol": 7.2, "entropy_at_298_K_J_mol_K": -137.6, "parting": ["Mo–N 1.93 Å, order 0.95", "Al–H 1.58 Å, order 0.93"], "forming": ["Mo–H 4.25 Å, order 0.00", "Al–N 3.59 Å, order 0.03"], "charge_on_the_first_reactants_atoms_e": 0.1, "structure_Å": "Mo 0.00 0.00 0.00; C -0.19 -1.26 -2.74; H 0.90 -1.12 -2.67; H -0.53 -0.82 -3.69; H -0.39 -2.35 -2.78; N -0.85 -0.62 -1.61; C -2.29 -0.75 -1.67; H -2.71 -0.26 -2.57; H -2.61 -1.81 -1.71; H -2.75 -0.28 -0.79; C 2.12 1.35 -1.59; H 3.04 0.97 -2.06; H 2.27 2.43 -1.37; H 1.30 1.26 -2.32; N 1.79 0.60 -0.39; C 2.81 0.77 0.64; H 2.51 0.26 1.57; H 2.98 1.83 0.88; H 3.78 0.35 0.31; C 1.23 -2.39 1.34; H 1.03 -3.34 0.82; H 2.14 -1.92 0.91; H 1.51 -2.63 2.38; N 0.14 -1.45 1.28; C -1.02 -1.91 2.04; H -0.78 -2.02 3.11; H -1.84 -1.17 1.95; H -1.40 -2.88 1.67; C -1.59 2.51 -0.07; H -1.05 3.47 0.00; H -2.64 2.70 0.23; H -1.60 2.19 -1.13; N -0.99 1.47 0.75; C -0.91 1.85 2.15; H -0.34 2.78 2.30; H -0.43 1.05 2.73; H -1.92 2.01 2.58; Al 3.06 -2.68 -1.11; H 3.55 -1.39 -1.89; H 4.01 -3.32 -0.02; H 1.81 -3.50 -1.64"}, {"saddle_between": "an intermediate with both the old and the new bonds and the products' complex, by descents in DFT", "imaginary_mode_cm-1": "71i", "enthalpy_over_the_free_reactants_at_298_K_kJ_mol": {"ωB97M-V": -117.2, "PW6B95-D3(BJ)": -118.5, "PBE0-D3(BJ)": -112.8, "r²SCAN-D4": -124.3, "range": "11.5 kJ/mol, 10% of their mean size", "signs": "agree"}, "of_which_zero_point_kJ_mol": 19.4, "entropy_at_298_K_J_mol_K": -178.0, "parting": ["Mo–N 2.36 Å, order 0.33", "Al–H 1.73 Å, order 0.49"], "forming": ["Mo–H 1.84 Å, order 0.47", "Al–N 1.89 Å, order 0.71"], "other_bonds_between_the_two": ["Mo–Al 2.77 Å, order 0.35"], "charge_on_the_first_reactants_atoms_e": 0.2, "structure_Å": "Mo 0.00 0.00 0.00; C -1.23 -1.55 -2.32; H -0.17 -1.56 -2.63; H -1.83 -1.16 -3.17; H -1.55 -2.60 -2.16; N -1.41 -0.74 -1.13; C -2.81 -0.72 -0.74; H -3.45 -0.30 -1.53; H -3.18 -1.74 -0.52; H -2.94 -0.11 0.17; C 2.13 2.35 -0.40; H 3.18 2.71 -0.44; H 1.49 3.18 -0.06; H 1.84 2.11 -1.44; N 2.00 1.17 0.45; C 2.46 1.44 1.81; H 2.25 0.57 2.45; H 1.96 2.33 2.25; H 3.55 1.64 1.84; C 0.10 -2.61 1.20; H -0.81 -3.19 1.41; H 0.37 -2.76 0.14; H 0.94 -3.01 1.80; N -0.10 -1.19 1.47; C -0.57 -0.92 2.81; H 0.18 -1.22 3.56; H -0.78 0.15 2.93; H -1.51 -1.48 3.02; C -1.76 2.33 -0.58; H -1.32 3.29 -0.91; H -2.75 2.56 -0.14; H -1.91 1.70 -1.47; N -0.90 1.67 0.39; C -0.69 2.54 1.53; H -0.20 3.49 1.26; H -0.07 2.04 2.29; H -1.66 2.79 2.00; Al 2.73 -0.38 -0.34; H 1.25 -0.66 -1.19; H 3.10 -1.52 0.72; H 3.74 -0.06 -1.53"}], "lowest_complexes_found": [{"what": "the products' complex", "enthalpy_over_the_free_reactants_at_298_K_kJ_mol": {"ωB97M-V": -156.1, "PW6B95-D3(BJ)": -146.1, "PBE0-D3(BJ)": -136.0, "r²SCAN-D4": -140.7, "range": "20.1 kJ/mol, 14% of their mean size", "signs": "agree"}, "entropy_at_298_K_J_mol_K": -172.4, "parting": ["Mo–N 2.30 Å, order 0.40", "Al–H 4.01 Å, order 0.00"], "forming": ["Mo–H 1.70 Å, order 0.90", "Al–N 1.91 Å, order 0.67"], "other_bonds_between_the_two": ["N–Al 1.91 Å, order 0.67"], "charge_on_the_first_reactants_atoms_e": 0.22}]}, {"whole_spin": "triplet", "tries": 100, "path": "The lowest found. A lower one may exist.", "stages": [{"repeated": "So it was repeated in ωB97X-V, which gave any structure and vibrations here.", "no_barrier": "On the potential the free reactants can fall together into an intermediate with both the old and the new bonds with no barrier. ωB97X-V single points at 26 places on that approach, from +62 to -139 kJ/mol over those molecules in their lowest spins (with the zero of the first run), show none over 4 kJ/mol, though one between two of them wouldn't show, and that functional and basis tend to bind more than ωB97M-V does."}, {"repeated": "So it was repeated in ωB97X-V, which gave any structure and vibrations here.", "no_barrier": "On the potential the free products can fall together into an intermediate with both the old and the new bonds with no barrier. ωB97X-V single points at 25 places on that approach, from +3 to -127 kJ/mol over those molecules in their lowest spins (with the zero of the first run), show none over 4 kJ/mol, though one between two of them wouldn't show, and that functional and basis tend to bind more than ωB97M-V does."}]}], "rates": {"whole_spin": "triplet", "no_saddle": "The methods enter only by the reaction's free energy, so their agreement says nothing of the rate's error.", "°C": [100, 200, 300, 400], "log10_rate_constant_cm3_per_molecule_and_s": {"hard spheres": [-9.4, -9.3, -9.3, -9.2]}, "ωB97M-V_log10_chance_per_collision": [0.0, 0.0, 0.0, 0.0], "ωB97M-V_limited_at_300_°C_by": "the reactants' meeting, so this is only a ceiling, and the need to line up can make the real rate far lower"}, "doubts": ["Some of these results are doubtful; see the notes after them."], "notes_on_the_results": {"doubts": ["The rate is the triplet path's, which the reactants in their lowest spins can reach only by a change of spin. That crossing wasn't calculated, and can make it far slower.", "The singlet path, which the reactants enter with no crossing, gives a log10 rate constant of -11.8 at 300 °C in ωB97M-V, which is what would remain if they never crossed on the way in.", "At 100 °C and 1 bar a complex's free energy in ωB97M-V is 67 kJ/mol under both the free reactants' and the products'. So once collisions have cooled it the pair can be held there, and the products may come far more slowly than this rate, which counts only free reactants."]}, "run_times": ["search over shapes, conformers and spins, with the learned potential OrbMol-v2, 2 runs (29 to 37 atoms): 200 to 236 s each on 16 vCPUs (AMD EPYC).", "ωB97X-D3(BJ) relaxations and vibrations, and single points in four functionals, in PySCF, 2 runs (29 to 37 atoms): 5,062 to 9,004 s each on 16 vCPUs (AMD EPYC).", "search over shapes, conformers and spins, with the learned potential OrbMol-v2, 2 runs (4 to 12 atoms): 13 to 33 s each on 4 vCPUs (AMD EPYC, Intel Xeon).", "ωB97X-D3(BJ) relaxations and vibrations, and single points in four functionals, in PySCF, 2 runs (4 to 12 atoms): 15 to 282 s each on 4 vCPUs (AMD EPYC).", "search for a reaction's path, with the learned potential OrbMol-v2, 2 runs (41 atoms): 1,905 to 4,655 s each on 16 vCPUs (AMD EPYC).", "ωB97X-D3(BJ) single points along a path, and a saddle search from its top, in PySCF, 3 runs (41 atoms): 18,916 to 55,216 s each on 32 vCPUs (AMD EPYC, Intel Xeon).", "ωB97X-D3(BJ) saddle search and vibrations, and single points in four functionals, in PySCF (41 atoms): 14,007 s on 32 vCPUs (AMD EPYC).", "ωB97X-D3(BJ) relaxation of a complex, its vibrations, and single points in four functionals, in PySCF, 3 runs (41 atoms): 5,529 to 7,503 s each on 32 vCPUs (AMD EPYC).", "ωB97X-V relaxation of a complex, its vibrations, and single points in four functionals, in PySCF, 2 runs (41 atoms): 12,009 to 15,859 s each on 32 vCPUs (AMD EPYC).", "ωB97X-V single points along a path, in PySCF, 2 runs (41 atoms): 6,620 to 6,847 s each on 32 vCPUs (AMD EPYC)."]}